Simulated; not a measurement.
{"series": "Adsorption of ZrCl4 on monoclinic HfO₂(001)", "what_changes": "how the surface is ended", "about": "These values are gathered from the members' own records, and the series may have further members that aren't given here. A pair of members is compared in the methods that have both. The methods disagree on it if two put it in opposite orders, each by more than any stated margin, and it's otherwise too close to tell if one is within that margin. Signs are counted likewise. A percentage is null where the mean size is within the margin. Agreement between methods doesn't show that they're right.", "quantities": [{"quantity": "adsorption energy, in eV", "methods_and_checks": ["Plane-wave PAW DFT, with one adsorbate in a periodic slab's cell. A learned potential proposed the poses, r²SCAN+rVV10 relaxed the best, and the other functionals took its lowest structure, which they relaxed again on metals and left as it was elsewhere, so another form may be lower in them. Each value is for the lowest structure found in which the adsorbate stays whole, counted from the clean slab and the free adsorbate, and is negative for binding. A member that reacted in every start, or in effect in its lowest structure, is missing. Reactions weren't searched for and no barrier was calculated, so a member with no remark on a lower product may be only metastable too. Members can also differ in their cell, as each one's coverage shows, and unlike surfaces in their slab's thickness and in how fully they're ended."], "members": [{"member": "bare monoclinic HfO₂(001)", "note": "0.9 per nm²; Zr bonded to the surface's O at 2.00 Å, with 1 Zr–Cl bond much stretched, with 2 Hf–O bonds of the slab opened; counted from a metastable form of the clean slab; its class is unchecked against measurements; its own record has a doubt", "r²SCAN+rVV10": -4.4, "rev-vdW-DF2": -3.67, "RPBE-D3": -3.06, "HSE06-D3": -4.71, "ωB97M-V": -4.65}, {"member": "fluorinated monoclinic HfO₂(001), with 7.6 bridging F per nm²", "note": "0.9 per nm²; Zr bonded to the surface's O at 2.08 Å; counted from a metastable form of the clean slab; its class is unchecked against measurements", "r²SCAN+rVV10": -2.52, "rev-vdW-DF2": -2.07, "RPBE-D3": -1.71, "HSE06-D3": -2.68, "ωB97M-V": -2.69}, {"member": "aminated monoclinic HfO₂(001), with 3.8 bridging NH₂ and 3.8 bridging OH per nm²", "note": "0.9 per nm²; Zr bonded to the surface's O at 2.06 Å, hydrogen-bonded; counted from a metastable form of the clean slab; its class is unchecked against measurements", "r²SCAN+rVV10": -2.38, "rev-vdW-DF2": -1.95, "RPBE-D3": -1.81, "HSE06-D3": -2.65, "ωB97M-V": -2.58}, {"member": "hydroxylated monoclinic HfO₂(001), with 7.6 bridging OH per nm²", "note": "0.9 per nm²; Zr bonded to the surface's O at 2.06 Å, hydrogen-bonded; its class is unchecked against measurements", "r²SCAN+rVV10": -2.86, "rev-vdW-DF2": -2.39, "RPBE-D3": -1.97, "HSE06-D3": -3.1, "ωB97M-V": -3.11}], "agreement": {"margin": 0.05, "all methods": {"on_each_member's_sign": {"agree": 4, "disagree": 0}, "on_each_pair's_order": {"agree": 5, "disagree": 1}}, "rev-vdW-DF2 against r²SCAN+rVV10": {"on_each_member's_sign": {"agree": 4, "disagree": 0}, "on_each_pair's_order": {"agree": 6, "disagree": 0}, "mean_difference": 0.52, "mean_absolute_difference_as_percent_of_the_mean_size": 17.1, "mean_absolute_difference_in_changes_between_members_as_percent_of_their_mean_size": 14.4}, "RPBE-D3 against r²SCAN+rVV10": {"on_each_member's_sign": {"agree": 4, "disagree": 0}, "on_each_pair's_order": {"agree": 5, "disagree": 1}, "mean_difference": 0.903, "mean_absolute_difference_as_percent_of_the_mean_size": 29.7, "mean_absolute_difference_in_changes_between_members_as_percent_of_their_mean_size": 37.3}, "HSE06-D3 against r²SCAN+rVV10": {"on_each_member's_sign": {"agree": 4, "disagree": 0}, "on_each_pair's_order": {"agree": 5, "disagree": 0, "too_close_to_tell": 1}, "mean_difference": -0.245, "mean_absolute_difference_as_percent_of_the_mean_size": 8.1, "mean_absolute_difference_in_changes_between_members_as_percent_of_their_mean_size": 7.5}, "ωB97M-V against r²SCAN+rVV10": {"on_each_member's_sign": {"agree": 4, "disagree": 0}, "on_each_pair's_order": {"agree": 6, "disagree": 0}, "mean_difference": -0.218, "mean_absolute_difference_as_percent_of_the_mean_size": 7.2, "mean_absolute_difference_in_changes_between_members_as_percent_of_their_mean_size": 4.5}}}]}